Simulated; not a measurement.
{"formula": "CoTaSe4", "space_group": "Pmn2_1", "property": "orbital make-up of the electronic states", "method": {"name": "r²SCAN+rVV10, with Löwdin's projections of the states", "program": "our DFT code", "known_error": "In our tests on 61 crystals, our DFT code and VASP agreed within 0.05 eV on a centre and 1 point on a share nine times in ten, but another choice of orbitals often changes a share by 10 to 60% of itself, and typically moves a centre by 0.1 eV, or by 0.3 for an early metal's d and 0.7 for a metal's p."}, "notes": ["Our DFT code projects the states on free atoms' orbitals, made orthogonal by Löwdin's method, and our own script averages over energy, so counts and shares are approximate.", "A shell's centre is the mean energy of the middle 80% of its filled states, over all its element's atoms, and its marks are the means around their 10% and 90% points. Its count includes its share of the bonds, so a formally empty shell has one too.", "Energies are from the Fermi level, and states are counted down to −12 eV, or −17 for Ta 5d and Se 4p. A shell may have gaps between its marks, so its centre is a mean and needn't be a level. Weight in a distant band can pull a mark far out, and the centre too.", "Densities of states are of both spins, and are converged to about 5%, except beside narrow peaks and in dips. Those at the Fermi level are averaged over about 0.1 eV, so beside a steep edge they take in its tail.", "The rest of the states lies in shells that aren't named, such as most elements' outer s, or in no orbital, as between the atoms. Most metals' empty p shells aren't projected on, so their neighbours' counts and shares take in part of that weight.", "These states are calculated without spin–orbit coupling, which would split Se 4p and Ta 5d."], "caution": "The crystal's structure or ground state is in some doubt; see the notes after the results.", "structure": {"cell": {"a": 3.489, "b": 11.709, "c": 12.28}, "sites": [["Co", "2a", 0, 0.0311, 0], ["Co", "2a", 0, 0.2359, 0.4927], ["Ta", "2a", 0, 0.5553, 0.994], ["Ta", "2a", 0, 0.7598, 0.4994], ["Se", "2a", 0, 0.0587, 0.4008], ["Se", "2a", 0, 0.1774, 0.861], ["Se", "2a", 0, 0.3543, 0.1129], ["Se", "2a", 0, 0.3818, 0.632], ["Se", "2a", 0, 0.5588, 0.3818], ["Se", "2a", 0, 0.7097, 0.8627], ["Se", "2a", 0, 0.854, 0.0916], ["Se", "2a", 0, 0.9149, 0.6304]], "relaxed_in": "r²SCAN+rVV10", "starting_structure": "a guess, made by putting other elements into another crystal's structure, and relaxing or resizing it with learned potentials"}, "values": {"filled_shells": {"Co 3d": {"electrons_per_atom": 7.7, "centre_eV": -2.1, "lower_mark_eV": -4.1, "upper_mark_eV": -1.1}, "Ta 5d": {"electrons_per_atom": 3.8, "centre_eV": null, "lower_mark_eV": null, "upper_mark_eV": -1.2}, "Se 4p": {"electrons_per_atom": 4.3, "centre_eV": -3.48, "lower_mark_eV": -5.7, "upper_mark_eV": -1.2}}, "states_at_the_fermi_level_per_eV_per_atom": 0.12, "mean_states_per_eV_per_atom_in_ranges_from_the_fermi_level": {"−1.5 to 0 eV": 0.69, "−0.3 to 0 eV": 0.19, "0 to 0.3 eV": 0.12, "0 to 1.5 eV": 0.47}, "shares_at_the_fermi_level_percent": {"Se 4p": 56, "Ta 5d": 34, "Co 3d": 6, "the rest": 4}, "states_at_the_fermi_level_per_eV_per_atom_of_its_element": {"Co 3d": 0.042, "Ta 5d": 0.25, "Se 4p": 0.1}}, "ground_state": {"method": "r²SCAN+rVV10", "program": "our DFT code", "energy_above_hull_meV_per_atom": 0, "magnetic_order": "none"}, "notes_on_the_results": {"notes": ["Part of Ta 5d lies far down, among the s bands, which pull its lower mark down to −9.6 eV, and can pull its centre too, which comes out at −3.65 eV, so neither is given as a value.", "Within 1.5 eV of the Fermi level the density of states, per eV and atom and averaged over about 0.1 eV, is highest (1.85) at −1.40 eV. It stays above half of that from −1.68 to −1.12 eV, which reaches beyond those 1.5 eV. Within 1.5 eV of the Fermi level it is lowest (0.11) at +0.20 eV.", "The remaining notes are on the crystal's structure and ground state.", "The ground state's bands, in r²SCAN+rVV10, touch or overlap only slightly, and that functional can close a real gap."]}, "run_times": {"this_property": ["Our DFT code, r²SCAN+rVV10 single point with density of states (24 atoms, 90 k-points, 684-point k-mesh for the density of states): 4.2 min on 16 vCPUs (AMD EPYC)."]}}